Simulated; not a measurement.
{"property": "nucleation of a metal on a surface: a small cluster, flat against heaped", "metal": "Sb", "atoms": 3, "substrate": "Ru(0001)", "series": ["Sb clusters on Ru(0001), by the number of atoms", "Clusters of 3 atoms on Ru(0001), by the metal", "Clusters of 3 Sb atoms, by the substrate"], "slab": "The slab was cut from the bulk crystal, and its lowest 32 atoms are held. Its cell has 64 atoms.", "method": "Plane-wave PAW DFT, with a dipole correction, a 3×3 k-mesh and 0.15 eV of Gaussian smearing, from which the energies are extrapolated to none. r²SCAN+rVV10 (cutoff 450 eV) chose the structures. RPBE (420 eV) and PBEsol (420 eV) relaxed those again wherever they give a value, with no wider search. Each of these has its own lattice constant, with r²SCAN+rVV10's c/a. In the DFT code each final energy had a search for lower electronic states with collinear spins, which doesn't try every magnetic order. There is no spin–orbit, zero-point or thermal term, and no vibrations were calculated. The free atom is in each method's lowest state, which needn't be the real atom's.", "search": "The learned potentials PET-MAD-S v1.6.0 and PET-OMat-S v1.0.0 (with D3) relaxed 220 random, grown and altered starts, and any that split or came within 4.3 Å of its periodic image was dropped. r²SCAN+rVV10 at 450 eV on a 2×2 k-mesh shifted off Γ began to relax 10 of their low structures, and went on with 6, of which 2 had the full settings. A potential also chose some of the relaxations' steps, but every structure here ends on DFT's own forces (at most 0.06 eV/Å, or 0.08 in the other relaxed methods).", "definitions": "A cluster is heaped if an atom sits on top of others, or stands over 1.2 Å above one and clearly further from the slab, so an upright one counts. Any other is called flat, and can be tilted, puckered or even three-dimensional. Either may be a saddle. One under which a bond of the slab has parted counts apart, as reacted. Reactions, alloying and defects weren't searched for. But for their difference, the energies are of the lower of flat and heaped, and a positive binding is a gain.", "known_errors": "This method missed our own marks against measurements. In r²SCAN+rVV10, dimers' binding on metals had a median error of 47% (0.09 eV; always guessing the measured median gives 34%), too strong in 6 of 14, with the right sign in 10 of 11 changes over 0.1 eV. Lone atoms' binding, nearly all on metals, had a median error of 26% (0.53 eV; always guessing the measured median gives 15%), too strong in 21 of 26, with the right sign in 48 of 62 changes over 0.1 eV. Whether the flat cluster of six is the lower gave the observed wetting in 50 of 59 pairs, and wrongly said 'wets' in 9 and 'does not wet' in 0, while guessing that metals alone are wetted gets 50. No nitride, silica or passivated face was among these. A search of twice the effort from another seed, on 25 random pairs of this sort, ended over 0.1 eV lower for 8 of 129 structures and as much higher for 1 (by at most 1.2 eV, or 11% of that one's binding against free atoms). It found 6 forms that the first hadn't, and missed 3. With a denser mesh (and a metal one layer thicker) or a wider sheet, the binding per atom of 12 clusters of four against free atoms moved by at most 0.09 eV (2%). Heaped less flat moved by at most 0.11 eV (10% of its mean size), but for one case whose new search missed the lowest heap, by 2.0 eV.", "energies_eV": {"binding per atom, against lone adatoms": {"r²SCAN+rVV10": 0.04, "RPBE": 0.03, "PBEsol": 0.07}, "binding of the last atom, against a lone adatom": {"r²SCAN+rVV10": 0.09, "RPBE": 0.06, "PBEsol": 0.12}, "binding per atom, against free atoms": {"r²SCAN+rVV10": 4.75, "RPBE": 3.96, "PBEsol": 4.98}}, "agreement_on_the_sign": {"binding per atom, against lone adatoms": "too close to tell, as a value is within 0.04 eV of zero"}, "forms_not_found": {"heaped": "Of the heaped structures that r²SCAN+rVV10 followed, 2 became flat."}, "structures_in_r²SCAN+rVV10": {"surface_cell_ang": [[10.79, 0.0], [5.39, 9.34]], "flat": {"shape": "planar", "raised_atoms": 0, "distances_between_neighbours_ang": [3.36, 3.36], "each_atom's_nearest_in_the_slab_ang": ["Ru 2.62, Ru 2.62, Ru 2.73", "Ru 2.62, Ru 2.62, Ru 2.73", "Ru 2.63, Ru 2.69, Ru 2.69"], "heights_over_the_clean_slab's_highest_atom_but_H_ang": [2.15, 2.15, 2.22], "largest_move_of_a_slab_atom_but_H_ang": 0.08, "bader_charge_e": 0.56, "atoms'_Hirshfeld_moments_muB": [0.0, 0.0, 0.0], "moment_of_the_cell_muB": 0.0, "work_function_eV": 4.87, "binding_within_the_cluster_lifted_off_and_frozen_eV": 2.22, "binding_of_that_frozen_cluster_to_the_slab_eV": 12.05, "distance_to_its_periodic_image_ang": 5.1, "atoms_from_its_middle_ang": ["Sb -2.84 0.60 -0.02", "Sb 2.84 0.60 -0.02", "Sb 0.00 -1.19 0.04"], "nearest_slab_atoms_ang": ["Ru -2.69 2.13 -2.14", "Ru 2.69 2.13 -2.14", "Ru 4.10 -0.32 -2.13", "Ru -4.10 -0.32 -2.13", "Ru 0.00 -2.63 -2.16", "Ru -1.33 -0.30 -2.11", "Ru 1.33 -0.30 -2.11"]}}, "lone_adatom": {"binding_against_the_free_atom_eV": {"r²SCAN+rVV10": 4.71, "RPBE": 3.93, "PBEsol": 4.91}, "in_r²SCAN+rVV10": {"each_atom's_nearest_in_the_slab_ang": ["Ru 2.64, Ru 2.64, Ru 2.64"], "heights_over_the_clean_slab's_highest_atom_but_H_ang": [2.09], "largest_move_of_a_slab_atom_but_H_ang": 0.1, "bader_charge_e": 0.18, "atoms'_Hirshfeld_moments_muB": [0.0], "moment_of_the_cell_muB": 0.0, "work_function_eV": 5.04}}, "free_atom's_unpaired_electrons": {"r²SCAN+rVV10": 3.0, "RPBE": 3.0, "PBEsol": 3.0}, "clean_slab_in_r²SCAN+rVV10": {"work_function_eV": 5.15}, "other_runs": "Those of the lone adatom, the clean slab and the other references are in this pair's record of two atoms, and each smaller cluster's in its own.", "run_times": ["search for a cluster's structures on the learned potential PET-MAD-S v1.6.0 (67 atoms): 598 s on 8 vCPUs (AMD EPYC).", "search for a cluster's structures on the learned potential PET-OMat-S v1.0.0 (67 atoms): 302 s on 8 vCPUs (AMD EPYC).", "r²SCAN+rVV10 points of a first look at a cluster (first steps chosen on PET-MAD-S v1.6.0, corrected to them), in the DFT code, 5 runs (67 atoms): 73 to 281 s each on 8 vCPUs (AMD EPYC, AMD EPYC 9755, Intel Xeon).", "r²SCAN+rVV10 points of a first look at a cluster (first steps chosen on PET-OMat-S v1.0.0, corrected to them), in the DFT code, 5 runs (67 atoms): 93 to 205 s each on 8 vCPUs (AMD EPYC 9755, Intel Xeon).", "r²SCAN+rVV10 points that relax a cluster (first steps chosen on PET-OMat-S v1.0.0, corrected to them), in the DFT code, 2 runs (67 atoms): 375 to 495 s each on 8 vCPUs (AMD EPYC 9755).", "r²SCAN+rVV10 points that relax a cluster, with the search for lower states (first steps chosen on PET-MAD-S v1.6.0, corrected to them), in the DFT code (67 atoms): 843 s on 16 vCPUs (AMD EPYC).", "r²SCAN+rVV10 points that relax a cluster, with the search for lower states (first steps chosen on PET-OMat-S v1.0.0, corrected to them), in the DFT code (67 atoms): 1,365 s on 16 vCPUs (Intel Xeon).", "RPBE points that relax a cluster, with the search for lower states (first steps chosen on PET-MAD-S v1.6.0, corrected to them), in the DFT code (67 atoms): 243 s on 16 vCPUs (AMD EPYC).", "PBEsol points that relax a cluster, with the search for lower states (first steps chosen on PET-MAD-S v1.6.0, corrected to them), in the DFT code (67 atoms): 206 s on 16 vCPUs (AMD EPYC).", "r²SCAN+rVV10 single points of a cluster lifted off its slab, with the search for lower states, in the DFT code (3 atoms): 78 s on 8 vCPUs (AMD EPYC 9755)."]}